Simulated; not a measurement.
{"series": "Selective deposition: Ru(PhEt)(Et-chd) [(1-ethyl-1,4-cyclohexadiene)(ethylbenzene)ruthenium] on a layer of butanal on each surface", "what_changes": "the surface", "about": "These values are gathered from the members' own records, and the series may have further members that aren't given here. A pair of members is compared in the methods that have both. The methods disagree on it if two put it in opposite orders, each by more than any stated margin, and it's otherwise too close to tell if one is within that margin. Signs are counted likewise. A percentage is null where the mean size is within the margin. Agreement between methods doesn't show that they're right.", "quantities": [{"quantity": "the whole precursor's adsorption energy on the full layer, in eV", "methods_and_checks": ["Plane-wave PAW DFT on slabs in the DFT code. Learned potentials proposed the structures, r²SCAN+rVV10 converged them, and any other method is a single point on those. Energies have no zero-point terms. Each member has the fastest of its searched reactions, by transition-state theory at 250 °C and 10 Pa, so the sort can change along the series. A product can fall back until its by-product leaves, or until a further step uses it up, which is assumed to take a second. An H atom that splits off an arriving molecule on a metal is assumed not to return. The layer is one packing in a small periodic cell, on an ideal slab, and a missing molecule repeats in every cell. A real layer has a range of gaps, and boundaries and dirt, and can spread aside to make room. A co-reactant can also change it, as by hydrolysing a silane's remaining ligands. So these numbers don't say whether a real film grows. No barrier in a layer has been checked against a measurement. Forty cases on layers were searched again, from another seed and with twice the effort. In r²SCAN+rVV10, 76 bound states moved by 0.06 eV on average (5% of the binding), and three were lower by 0.2 to 0.9 eV. 126 reactions' tops moved by 0.15 eV (13% of their mean distance from the gas's level): 12 were lower by 0.2 to 1.3 eV, and 14 higher by 0.2 to 1.0. So the fastest rate at 250 °C moved over a hundredfold on 17 of 75 faces. Both searches share their potentials and their rules for sites, and can miss the same path. These are calculated steps on ideal slabs, and no forecast of whether or where a film grows, even where the methods agree. A rule that we built on such steps called 22 of 50 published cases of selective deposition rightly (44%), where always saying “no selectivity” gets 25."], "members": [{"member": "amorphous Si₃N₄ with 4.3 NH₂ and 4.3 NH per nm²", "r²SCAN+rVV10": -1.05, "rev-vdW-DF2": -0.94, "optB88-vdW": -1.3, "HSE06-D3(BJ)": -1.18}, {"member": "bare Ru(0001)", "r²SCAN+rVV10": -0.91, "rev-vdW-DF2": -0.78, "optB88-vdW": -1.09}]}, {"quantity": "the energy of the fastest reaction's top on the full layer, from the reactants, in eV", "methods_and_checks": ["Plane-wave PAW DFT on slabs in the DFT code. Learned potentials proposed the structures, r²SCAN+rVV10 converged them, and any other method is a single point on those. Energies have no zero-point terms. Each member has the fastest of its searched reactions, by transition-state theory at 250 °C and 10 Pa, so the sort can change along the series. A product can fall back until its by-product leaves, or until a further step uses it up, which is assumed to take a second. An H atom that splits off an arriving molecule on a metal is assumed not to return. The layer is one packing in a small periodic cell, on an ideal slab, and a missing molecule repeats in every cell. A real layer has a range of gaps, and boundaries and dirt, and can spread aside to make room. A co-reactant can also change it, as by hydrolysing a silane's remaining ligands. So these numbers don't say whether a real film grows. No barrier in a layer has been checked against a measurement. Forty cases on layers were searched again, from another seed and with twice the effort. In r²SCAN+rVV10, 76 bound states moved by 0.06 eV on average (5% of the binding), and three were lower by 0.2 to 0.9 eV. 126 reactions' tops moved by 0.15 eV (13% of their mean distance from the gas's level): 12 were lower by 0.2 to 1.3 eV, and 14 higher by 0.2 to 1.0. So the fastest rate at 250 °C moved over a hundredfold on 17 of 75 faces. Both searches share their potentials and their rules for sites, and can miss the same path. These are calculated steps on ideal slabs, and no forecast of whether or where a film grows, even where the methods agree. A rule that we built on such steps called 22 of 50 published cases of selective deposition rightly (44%), where always saying “no selectivity” gets 25."], "members": [{"member": "amorphous Si₃N₄ with 4.3 NH₂ and 4.3 NH per nm²", "note": "Ru(PhEt)(Et-chd) → Ru(PhEt)* + Et-chd. Its top is a constrained structure, and no saddle.", "rev-vdW-DF2": 0.8, "optB88-vdW": 0.3, "HSE06-D3(BJ)": 0.68}, {"member": "bare Ru(0001)", "note": "[C₄H₇O]* + Ru(PhEt)(Et-chd) → [C₄H₇O]Ru(PhEt)* + Et-chd, where the inhibitor's group is in square brackets. Its top is a constrained structure, and no saddle.", "r²SCAN+rVV10": 1.32, "rev-vdW-DF2": 1.6, "optB88-vdW": 1.19}]}, {"quantity": "the whole precursor's adsorption energy on the layer with one molecule missing, in eV", "methods_and_checks": ["Plane-wave PAW DFT on slabs in the DFT code. Learned potentials proposed the structures, r²SCAN+rVV10 converged them, and any other method is a single point on those. Energies have no zero-point terms. Each member has the fastest of its searched reactions, by transition-state theory at 250 °C and 10 Pa, so the sort can change along the series. A product can fall back until its by-product leaves, or until a further step uses it up, which is assumed to take a second. An H atom that splits off an arriving molecule on a metal is assumed not to return. The layer is one packing in a small periodic cell, on an ideal slab, and a missing molecule repeats in every cell. A real layer has a range of gaps, and boundaries and dirt, and can spread aside to make room. A co-reactant can also change it, as by hydrolysing a silane's remaining ligands. So these numbers don't say whether a real film grows. No barrier in a layer has been checked against a measurement. Forty cases on layers were searched again, from another seed and with twice the effort. In r²SCAN+rVV10, 76 bound states moved by 0.06 eV on average (5% of the binding), and three were lower by 0.2 to 0.9 eV. 126 reactions' tops moved by 0.15 eV (13% of their mean distance from the gas's level): 12 were lower by 0.2 to 1.3 eV, and 14 higher by 0.2 to 1.0. So the fastest rate at 250 °C moved over a hundredfold on 17 of 75 faces. Both searches share their potentials and their rules for sites, and can miss the same path. These are calculated steps on ideal slabs, and no forecast of whether or where a film grows, even where the methods agree. A rule that we built on such steps called 22 of 50 published cases of selective deposition rightly (44%), where always saying “no selectivity” gets 25."], "members": [{"member": "bare Ru(0001)", "r²SCAN+rVV10": -0.97, "rev-vdW-DF2": -0.77, "optB88-vdW": -1.1}]}, {"quantity": "the energy of the fastest reaction's top on the layer with one molecule missing, from the reactants, in eV", "methods_and_checks": ["Plane-wave PAW DFT on slabs in the DFT code. Learned potentials proposed the structures, r²SCAN+rVV10 converged them, and any other method is a single point on those. Energies have no zero-point terms. Each member has the fastest of its searched reactions, by transition-state theory at 250 °C and 10 Pa, so the sort can change along the series. A product can fall back until its by-product leaves, or until a further step uses it up, which is assumed to take a second. An H atom that splits off an arriving molecule on a metal is assumed not to return. The layer is one packing in a small periodic cell, on an ideal slab, and a missing molecule repeats in every cell. A real layer has a range of gaps, and boundaries and dirt, and can spread aside to make room. A co-reactant can also change it, as by hydrolysing a silane's remaining ligands. So these numbers don't say whether a real film grows. No barrier in a layer has been checked against a measurement. Forty cases on layers were searched again, from another seed and with twice the effort. In r²SCAN+rVV10, 76 bound states moved by 0.06 eV on average (5% of the binding), and three were lower by 0.2 to 0.9 eV. 126 reactions' tops moved by 0.15 eV (13% of their mean distance from the gas's level): 12 were lower by 0.2 to 1.3 eV, and 14 higher by 0.2 to 1.0. So the fastest rate at 250 °C moved over a hundredfold on 17 of 75 faces. Both searches share their potentials and their rules for sites, and can miss the same path. These are calculated steps on ideal slabs, and no forecast of whether or where a film grows, even where the methods agree. A rule that we built on such steps called 22 of 50 published cases of selective deposition rightly (44%), where always saying “no selectivity” gets 25."], "members": [{"member": "bare Ru(0001)", "note": "[C₄H₇O]* + Ru(PhEt)(Et-chd) → [C₄H₇O]Ru(PhEt)* + Et-chd, where the inhibitor's group is in square brackets. Its top is a constrained structure, and no saddle.", "r²SCAN+rVV10": 0.69, "rev-vdW-DF2": 1.06, "optB88-vdW": 0.56}]}]}